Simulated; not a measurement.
{"material": "amorphous Si₇₈Al₁₁Ta₁₁ oxide", "family": "silicate, aluminate and oxynitride glasses", "design": {"Al": 11, "Mg": 0, "Sr": 0, "La": 0, "Y": 0, "Sc": 0, "Ta": 11, "Ti": 0, "nitrogen": 0}, "nominal_atomic_percent": {"Si": 26.0, "Al": 3.67, "Ta": 3.67, "O": 66.67}, "method": "One small cell of this glass, which a learned potential quenched from the melt. r²SCAN in the DFT code relaxed the atoms without spin, in a cell whose volume the potential had set, and HSE06 was run on the result. A gap lies between a cell's highest filled and lowest empty levels at Γ, so tail and defect states count. The formation energy is from the elements' crystals and O₂ and N₂ molecules, with no correction. The quench is many orders of magnitude faster than any real melt's, and the glass has no hydrogen or pores, so a deposited film may be denser or lighter. This composition may crystallise or unmix when it is really melted.", "check_against_measurements": "None of these values has been checked against measurements.", "atoms_in_the_cell": {"Al": 3, "O": 54, "Si": 21, "Ta": 3}, "shows_crystalline_order": false, "formation_energy_ev_per_atom": -2.928, "r2scan_gap_ev": 4.042, "hse06_gap_ev": 5.268, "relaxation": {"converged": true, "steps": 8, "energy_change_ev": -0.146, "largest_force_left_ev_per_angstrom": 0.028}, "structure_from_the_learned_potential": {"cubic_cell_side_angstrom": 10.772, "positions_angstrom": {"Al": [[0.243, 9.345, 1.175], [2.545, 1.851, 3.202], [8.56, 8.418, 1.87]], "O": [[3.202, 2.578, 4.618], [6.684, 3.985, 0.728], [3.26, 9.502, 7.274], [10.072, 7.708, 1.221], [10.11, 3.35, 0.634], [1.837, 5.211, 3.861], [5.526, 5.825, 10.044], [8.725, 0.719, 9.741], [0.824, 5.502, 1.348], [8.103, 1.411, 4.648], [5.941, 7.964, 3.706], [7.769, 3.638, 3.333], [10.281, 3.802, 6.201], [10.098, 6.607, 5.738], [3.192, 7.206, 5.937], [9.046, 9.949, 1.133], [7.457, 9.721, 5.219], [8.903, 5.477, 1.061], [10.075, 10.525, 5.233], [8.385, 0.523, 7.137], [1.483, 0.688, 3.868], [1.545, 9.195, 5.222], [6.666, 2.046, 8.592], [3.282, 7.178, 10.315], [3.639, 9.713, 9.997], [1.244, 7.974, 7.568], [7.7, 3.617, 6.017], [0.128, 9.503, 2.918], [4.458, 2.325, 7.076], [1.777, 5.142, 6.556], [1.908, 8.932, 1.028], [1.264, 3.008, 2.301], [9.118, 7.973, 7.794], [0.036, 9.355, 10.018], [8.623, 5.438, 7.537], [5.733, 2.664, 4.744], [3.778, 5.818, 8.107], [0.003, 0.918, 0.788], [5.372, 6.01, 1.915], [5.222, 0.021, 8.244], [4.057, 4.043, 0.624], [3.477, 1.698, 1.7], [7.009, 8.004, 1.258], [4.439, 8.474, 1.542], [10.301, 4.558, 3.531], [8.24, 1.74, 1.34], [8.545, 8.037, 3.539], [1.903, 2.625, 10.614], [4.286, 1.985, 9.767], [5.082, 8.074, 8.587], [4.28, 4.657, 5.813], [7.478, 7.181, 5.802], [9.024, 2.869, 8.249], [10.604, 6.377, 9.843]], "Si": [[4.389, 3.034, 5.58], [8.888, 3.913, 7.045], [5.386, 4.973, 0.657], [2.322, 8.499, 6.423], [8.533, 0.128, 5.552], [3.298, 8.601, 0.392], [7.318, 2.82, 4.67], [8.758, 6.813, 6.687], [0.613, 10.181, 4.263], [9.116, 0.658, 0.537], [0.637, 2.436, 0.798], [5.111, 1.637, 8.409], [5.704, 7.614, 2.106], [3.494, 2.539, 0.31], [10.287, 6.2, 0.672], [4.438, 6.715, 9.255], [8.179, 1.487, 8.428], [3.311, 5.699, 6.571], [0.917, 4.619, 2.677], [7.327, 8.235, 4.547], [4.302, 9.516, 8.524]], "Ta": [[0.398, 5.151, 5.251], [10.674, 7.991, 8.857], [8.332, 3.676, 1.541]]}}, "structure_relaxed_by_dft": {"cubic_cell_side_angstrom": 10.772, "positions_angstrom": {"Al": [[0.254, 9.33, 1.168], [2.567, 1.823, 3.211], [8.57, 8.461, 1.875]], "O": [[3.162, 2.58, 4.64], [6.754, 4.022, 0.736], [3.237, 9.502, 7.265], [10.073, 7.722, 1.223], [10.143, 3.423, 0.629], [1.802, 5.144, 3.889], [5.524, 5.803, 10.012], [8.719, 0.771, 9.759], [0.859, 5.549, 1.392], [8.083, 1.412, 4.658], [5.942, 7.993, 3.699], [7.692, 3.656, 3.378], [10.211, 3.745, 6.148], [10.091, 6.588, 5.676], [3.196, 7.191, 5.938], [9.101, 9.991, 1.124], [7.438, 9.734, 5.271], [8.924, 5.505, 1.167], [10.057, 10.525, 5.202], [8.416, 0.558, 7.139], [1.491, 0.67, 3.862], [1.513, 9.165, 5.227], [6.652, 2.027, 8.573], [3.294, 7.17, 10.328], [3.635, 9.701, 9.984], [1.277, 7.909, 7.577], [7.626, 3.594, 6.062], [0.129, 9.493, 2.909], [4.438, 2.313, 7.09], [1.744, 5.136, 6.528], [1.912, 8.929, 1.014], [1.3, 3.001, 2.285], [9.146, 7.984, 7.741], [0.024, 9.295, 9.963], [8.648, 5.453, 7.507], [5.687, 2.623, 4.755], [3.719, 5.784, 8.122], [0.049, 0.964, 0.738], [5.401, 6.043, 1.88], [5.208, 0.0, 8.221], [4.132, 4.014, 0.654], [3.481, 1.677, 1.699], [7.023, 8.051, 1.262], [4.451, 8.5, 1.532], [10.267, 4.492, 3.485], [8.332, 1.794, 1.392], [8.549, 8.127, 3.551], [1.943, 2.674, 10.596], [4.313, 1.964, 9.784], [5.044, 8.044, 8.557], [4.266, 4.642, 5.839], [7.479, 7.182, 5.769], [9.003, 2.903, 8.274], [10.599, 6.353, 9.878]], "Si": [[4.355, 3.02, 5.599], [8.851, 3.912, 7.042], [5.424, 4.991, 0.646], [2.322, 8.484, 6.417], [8.531, 0.133, 5.561], [3.307, 8.601, 0.386], [7.272, 2.798, 4.701], [8.764, 6.827, 6.647], [0.606, 10.169, 4.257], [9.167, 0.707, 0.534], [0.66, 2.488, 0.766], [5.097, 1.609, 8.405], [5.712, 7.652, 2.095], [3.526, 2.528, 0.319], [10.305, 6.204, 0.717], [4.414, 6.697, 9.246], [8.172, 1.505, 8.427], [3.286, 5.687, 6.573], [0.905, 4.585, 2.676], [7.317, 8.276, 4.542], [4.283, 9.497, 8.512]], "Ta": [[0.36, 5.091, 5.254], [10.689, 7.921, 8.836], [8.36, 3.711, 1.626]]}}, "run_times": ["a learned potential's quench at 7 K/ps in LAMMPS, 4 melts to a run, 4 runs (399 to 402 atoms): 3,677 to 4,582 s each on 4 vCPUs (AMD EPYC).", "a learned potential's quench of 6 small cells in LAMMPS (81 atoms): 271 s on 4 vCPUs (AMD EPYC).", "r²SCAN relaxation, 6 runs (81 atoms): 36 to 46 s each on 16 vCPUs (AMD EPYC).", "r²SCAN single point, 6 runs (81 atoms): 7 to 12 s each on 16 vCPUs (AMD EPYC).", "HSE06 single point, 6 runs (81 atoms): 13 to 24 s each on 16 vCPUs (AMD EPYC, Intel Xeon)."]}